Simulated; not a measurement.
{"formula": "CrZr3S8", "space_group": "R-3m", "property": "Bader charges", "method": {"name": "r²SCAN+rVV10, with Bader's analysis of the density", "program": "our DFT code", "known_error": "In our tests on over 100 crystals, our DFT code's and VASP's mean charges of an element differed by 0.01 e in the median, and by about 0.3 e at most, in perchlorates, where our DFT code's match a calculation with all the electrons."}, "notes": ["Sites are numbered by element in the order of the structure's list, and are given only where an element's atoms differ by 0.05 e or more.", "A Bader charge is not an oxidation state: in a salt it's usually smaller, and in an alloy it also counts how the atoms share the space.", "Our own script averages the atoms' charges, and gives any maximum of the density on a bond between two like atoms of a non-metal or metalloid to those atoms.", "Electrons between the atoms, as in an electride, count as an atom's unless the density has a maximum there.", "The remaining notes are on the crystal's structure and ground state.", "Without a U, r²SCAN+rVV10 can turn an insulating sulfide or selenide with moments into a metal, as r²SCAN did GaV₄S₈ in our tests, though most such metals had no gap in HSE06 either.", "r²SCAN+rVV10 can give a metal moments that are too large, or that the real one lacks, and can choose the wrong order."], "caution": "The crystal's structure or ground state is in some doubt; see the notes after the results.", "values": {"mean_charges_e": {"Cr": 1.42, "Zr": 2.17, "S": -0.99}, "charges_of_unlike_sites_e": {"S1": -1.03, "S2": -0.98}, "mean_basin_volumes_Å3": {"Cr": 9.7, "Zr": 12.2, "S": 27.2}}, "structure": {"cell": {"a": 7.206, "c": 17.579}, "sites": [["Cr", "3a", 0, 0, 0], ["Zr", "9e", 0.5, 0, 0], ["S", "6c", 0, 0, 0.2494], ["S", "18h", 0.1591, 0.8409, 0.0802]], "relaxed_in": "r²SCAN+rVV10", "starting_structure": "a guess, made by putting other elements into a known structure and scaling its cell"}, "ground_state": {"method": "r²SCAN+rVV10", "program": "our DFT code", "energy_above_hull_meV_per_atom": 114, "magnetic_order": "antiferromagnetic", "kind_of_order_is_decided_in_this_method": false}, "notes_on_the_results": {"notes": ["The remaining notes are on the crystal's structure and ground state.", "The crystal's relaxation moved far from the starting structure.", "The crystal's relaxation began in space group C2/m with 12 atoms in the primitive cell, and ended within 0.03 Å of the higher symmetry of space group R-3m.", "The magnetic order is undecided, since the lowest states are too close to rank with confidence.", "The ground state's Fermi level lies about 0.3 eV below a gap of about 1.1 eV, with 2 holes between them for every 24 atoms."]}, "run_times": {"this_property": ["Our DFT code, r²SCAN+rVV10 single point with Bader charges (24 atoms, 192 k-points, spin-polarised): 83 s on 16 vCPUs (AMD EPYC)."]}}